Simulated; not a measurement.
{"series": "Tensile strength of grain boundaries of Al (fcc) with Pb", "what_changes": "the boundary, and with it the coverage", "about": "These values are gathered from the members' own records, and the series may have further members that aren't given here. A pair of members is compared in the methods that have both. The methods disagree on it if two put it in opposite orders, each by more than any stated margin, and it's otherwise too close to tell if one is within that margin. Signs are counted likewise. A percentage is null where the mean size is within the margin. Agreement between methods doesn't show that they're right.", "quantities": [{"quantity": "the ideal tensile strength, in GPa", "methods_and_checks": ["Plane-wave PAW DFT in VASP 6.6.1 (our patched build, which its runs name), at 0 K, without vibrations or spin–orbit coupling. A periodic bicrystal is stretched along its boundaries' normal, with its width held at the bulk's and no shear strain, and its atoms are relaxed at each step. The strength is the highest normal stress on that path. r²SCAN, PBEsol and RPBE each have a path of their own, on their own lattice and with their own random shaking. The cell is too small for a crack or a dislocation to start locally, so this is an ideal strength, far above a real one. In our tests, other shaking and a finer k-mesh changed 15 strengths of six boundaries by a median 2%, but one by over 10% (Cu with Bi), and moved Cu's stresses before the peak by up to 9% of its strength, and Al's by about 5%. Merely rerunning an Ir boundary that rearranges changed its strength by up to 12%. Doubling the cell's narrow side lowered the strength of Mo's Σ5 (310) by 11%, and made the Σ3 (111) of Mo and W give way sooner too, but didn't change that of NiAl's Σ5 (310). A second code, our DFT code, with the unstretched cell's height and shear relaxed, gave seven r²SCAN strengths from 5% lower to 0.5% higher. This sort passed its lab check, of the sign of a guest's effect in metals, but with no margin. By the median of two or three boundaries, r²SCAN had the right sign for 36 of 37 pairs of guest and metal that mechanical tests find embrittled, and for 4 of 6 that they find strengthened. Three of those six changes are within 2% of zero, and it wrongly has Th weaken Ir by about 30%. Two more pairs had too few values. Most of the measurements are loose, and the strengths' sizes are unchecked."], "members": [{"member": "Σ5 (210)[001] symmetric tilt boundary, at 5.6 atoms per nm²", "r²SCAN": 5.2, "PBEsol": 6.4, "RPBE": 4.4}, {"member": "Σ7 (321)[-111] symmetric tilt boundary, at 3.4 atoms per nm²", "note": "In r²SCAN, the boundary with Pb gave way in part before its highest stress, so that is a rearranged structure's, and may depend much on the steps and the shaking. In PBEsol and RPBE, the boundary with Pb left its starting form before its highest stress, as neighbours slid by over 1 Å, so that is a rearranged structure's.", "r²SCAN": 6.3, "PBEsol": 7.6, "RPBE": 5.6}], "agreement": {"margin": 0.4, "all methods": {"on_each_member's_sign": {"agree": 2, "disagree": 0}, "on_each_pair's_order": {"agree": 1, "disagree": 0}}, "PBEsol against r²SCAN": {"on_each_member's_sign": {"agree": 2, "disagree": 0}, "on_each_pair's_order": {"agree": 1, "disagree": 0}, "mean_difference": 1.25, "mean_absolute_difference_as_percent_of_the_mean_size": 21.7, "mean_absolute_difference_in_changes_between_members_as_percent_of_their_mean_size": 9.1}, "RPBE against r²SCAN": {"on_each_member's_sign": {"agree": 2, "disagree": 0}, "on_each_pair's_order": {"agree": 1, "disagree": 0}, "mean_difference": -0.75, "mean_absolute_difference_as_percent_of_the_mean_size": 13.0, "mean_absolute_difference_in_changes_between_members_as_percent_of_their_mean_size": 9.1}}}, {"quantity": "its change from that of the clean boundary, in per cent", "methods_and_checks": ["Plane-wave PAW DFT in VASP 6.6.1 (our patched build, which its runs name), at 0 K, without vibrations or spin–orbit coupling. A periodic bicrystal is stretched along its boundaries' normal, with its width held at the bulk's and no shear strain, and its atoms are relaxed at each step. The strength is the highest normal stress on that path. r²SCAN, PBEsol and RPBE each have a path of their own, on their own lattice and with their own random shaking. The cell is too small for a crack or a dislocation to start locally, so this is an ideal strength, far above a real one. In our tests, other shaking and a finer k-mesh changed 15 strengths of six boundaries by a median 2%, but one by over 10% (Cu with Bi), and moved Cu's stresses before the peak by up to 9% of its strength, and Al's by about 5%. Merely rerunning an Ir boundary that rearranges changed its strength by up to 12%. Doubling the cell's narrow side lowered the strength of Mo's Σ5 (310) by 11%, and made the Σ3 (111) of Mo and W give way sooner too, but didn't change that of NiAl's Σ5 (310). A second code, our DFT code, with the unstretched cell's height and shear relaxed, gave seven r²SCAN strengths from 5% lower to 0.5% higher. This sort passed its lab check, of the sign of a guest's effect in metals, but with no margin. By the median of two or three boundaries, r²SCAN had the right sign for 36 of 37 pairs of guest and metal that mechanical tests find embrittled, and for 4 of 6 that they find strengthened. Three of those six changes are within 2% of zero, and it wrongly has Th weaken Ir by about 30%. Two more pairs had too few values. Most of the measurements are loose, and the strengths' sizes are unchecked."], "members": [{"member": "Σ5 (210)[001] symmetric tilt boundary, at 5.6 atoms per nm²", "r²SCAN": -51.6, "PBEsol": -41.3, "RPBE": -53.6}, {"member": "Σ7 (321)[-111] symmetric tilt boundary, at 3.4 atoms per nm²", "note": "In r²SCAN, the boundary with Pb gave way in part before its highest stress, so that is a rearranged structure's, and may depend much on the steps and the shaking. In PBEsol and RPBE, the boundary with Pb left its starting form before its highest stress, as neighbours slid by over 1 Å, so that is a rearranged structure's.", "r²SCAN": -32.8, "PBEsol": -20.8, "RPBE": -30.7}], "agreement": {"margin": 10.0, "all methods": {"on_each_member's_sign": {"agree": 2, "disagree": 0}, "on_each_pair's_order": {"agree": 1, "disagree": 0}}, "PBEsol against r²SCAN": {"on_each_member's_sign": {"agree": 2, "disagree": 0}, "on_each_pair's_order": {"agree": 1, "disagree": 0}, "mean_difference": 11.2, "mean_absolute_difference_as_percent_of_the_mean_size": 26.4, "mean_absolute_difference_in_changes_between_members_as_percent_of_their_mean_size": 9.0}, "RPBE against r²SCAN": {"on_each_member's_sign": {"agree": 2, "disagree": 0}, "on_each_pair's_order": {"agree": 1, "disagree": 0}, "mean_difference": 0.05, "mean_absolute_difference_as_percent_of_the_mean_size": 4.9, "mean_absolute_difference_in_changes_between_members_as_percent_of_their_mean_size": 21.8}}}]}